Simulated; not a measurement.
{"formula": "FrRaNbSe4", "space_group": "P2_1/m", "property": "orbital make-up of the electronic states", "method": {"name": "r²SCAN+rVV10, with Löwdin's projections of the states", "program": "our DFT code", "known_error": "In our tests on 61 crystals, our DFT code and VASP agreed within 0.05 eV on a centre and 1 point on a share nine times in ten, but another choice of orbitals often changes a share by 10 to 60% of itself, and typically moves a centre by 0.1 eV, or by 0.3 for an early metal's d and 0.7 for a metal's p."}, "notes": ["Our DFT code projects the states on free atoms' orbitals, made orthogonal by Löwdin's method, and our own script averages over energy, so counts and shares are approximate.", "A shell's centre is the mean energy of the middle 80% of its filled states, over all its element's atoms, and its marks are the means around their 10% and 90% points. Its count includes its share of the bonds, so a formally empty shell has one too.", "Energies are from the valence-band top, and states are counted down to −17 eV. A shell may have gaps between its marks, so its centre is a mean and needn't be a level. Weight in a distant band can pull a mark far out, and the centre too.", "The shares of the highest filled and the lowest empty state are means over any states that are degenerate with them. Those within 0.3 eV can differ, since a flatter band nearby can outweigh that state.", "The rest of the states lies in shells that aren't named, such as most elements' outer s, or in no orbital, as between the atoms. Most metals' empty p shells aren't projected on, so their neighbours' counts and shares take in part of that weight.", "The empty d shell of Ra is projected on for the shares, and not for the counts.", "The d shell of Ra is wide enough to take in part of the neighbours' states, so its weight in the filled states can be too high.", "These states are calculated without spin–orbit coupling, which would split Se 4p.", "The remaining notes are on the crystal's structure and ground state.", "Nearly all the compounds of Fr and Ra from which the hull is built are copies of like elements' compounds, so a missing competing phase is likelier than usual.", "The gap in r²SCAN+rVV10 is typically 20 to 30% too narrow, by our tests."], "structure": {"cell": {"a": 7.044, "b": 7.361, "c": 10.437, "beta": 110.61}, "sites": [["Fr", "2e", 0.1563, 0.25, 0.4079], ["Ra", "2e", 0.2849, 0.25, 0.9735], ["Nb", "2e", 0.6657, 0.25, 0.7902], ["Se", "2e", 0.8432, 0.25, 0.036], ["Se", "2e", 0.896, 0.25, 0.6688], ["Se", "4f", 0.4485, 0.5097, 0.7367]], "relaxed_in": "r²SCAN+rVV10", "starting_structure": "a guess, made by putting other elements into another crystal's structure, with its cell estimated from like compounds, by learned potentials and a fit to DFT's volumes"}, "values": {"filled_shells": {"Nb 4d": {"electrons_per_atom": 4.0, "centre_eV": null, "lower_mark_eV": null, "upper_mark_eV": -1.7}, "Se 4p": {"electrons_per_atom": 4.8, "centre_eV": -1.65, "lower_mark_eV": -2.8, "upper_mark_eV": -0.5}}, "shares_within_0.3_eV_of_the_valence_band_top_percent": {"Se 4p": 94, "Ra 6d": 2, "Nb 4d": 1, "the rest": 2}, "shares_within_0.3_eV_of_the_conduction_band_bottom_percent": {"Nb 4d": 60, "Se 4p": 25, "Ra 6d": 7, "the rest": 8}, "shares_of_the_highest_filled_state_percent": {"Se 4p": 95, "Nb 4d": 1, "Ra 6d": 1, "the rest": 2}, "shares_of_the_lowest_empty_state_percent": {"Nb 4d": 63, "Se 4p": 21, "Ra 6d": 7, "the rest": 8}}, "ground_state": {"method": "r²SCAN+rVV10", "program": "our DFT code", "energy_above_hull_meV_per_atom": 0, "magnetic_order": "none"}, "notes_on_the_results": {"notes": ["Part of Nb 4d lies far down, among the s bands, which pull its lower mark down to −7.1 eV, and can pull its centre too, which comes out at −2.32 eV, so neither is given as a value."]}, "run_times": {"this_property": ["Our DFT code, r²SCAN+rVV10 single point with density of states, 2 runs (14 atoms, 48 k-points, 432-point k-mesh for the density of states): 43 s to 2.0 min each on 16 vCPUs.", "Of these, the runs added for the analysis of the shells (methods run: r²SCAN+rVV10) used 32 vCPU-minutes.", "Of these, the runs added for the analysis of the band edges (methods run: r²SCAN+rVV10) used 11 vCPU-minutes.", "A calculation may also rest on runs that weren't added for it."]}}